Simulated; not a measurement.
{"material": "Fm-3m MgSe(100) on P4₃2₁2 SiO₂(101)", "family": "junctions of semiconductors and insulators", "design": {"substrate": "SiO2 P4_32_12", "film": "MgSe", "fit": 1}, "method": "One abrupt interface between two stoichiometric slabs in vacuum, at 0 K, with the film strained to the substrate. Indices are on the axes of each space group's standard setting. Each crystal was relaxed beforehand in r²SCAN+rVV10 in VASP. The learned potential PET-MAD ranked its faces and endings, and with D3 chose the arrangement, and but for magnetic metals and some other magnets set the film's thinning and inner displacements and each slab's far face, which DFT holds as they are. r²SCAN+rVV10 in our DFT code (PAW, 480 eV, dipole correction) relaxed up to 6 Å on each side of the interface, and the same atoms of each slab alone, for up to three pairs of endings. The values are those of the pair with the highest work of separation less the cost of its two cuts, which is the potential's less what the bare slabs gain in DFT. That pair's bare substrate is then looked up in a table, made once beforehand, of the slabs that this library's calculations relaxed for the same cut of that face. The lowest in the same cell and on the same k-mesh is taken, unless one on another mesh, or in a smaller cell that tiles this one, is clearly lower. Any with more paired anions is passed over. The table's slab is run as it stands, in this cell and on this k-mesh, and here it's 0.29 J/m² lower than the search's own. So the work of separation, the substrate's bare levels and the dipole are that slab's. The bare film is the search's own, and may not be its lowest. The field that carries the joined cell's band edges to the interface is still fitted with the search's own slab. Band edges are those of the unstrained bulk crystals in HSE06, plus any spin–orbit shift, lined up by the atoms' potentials in each slab's middle, and followed to the interface along any field there. The spin–orbit shifts of MgSe are from r²SCAN in VASP.", "check_against_measurements": {"summary": "The valence offsets were compared with published measurements on 103 pairs, whatever face was measured, and the conduction offsets on 40, many of them derived from measured gaps. They were 0.91 and 0.93 eV off (root mean square). Half of the valence offsets were within 0.38 eV, but 19 missed by over 1 eV, and the worst by 3.9 eV. Sorted afterwards, those with a face that is said to be made neutral by a partly filled plane, or with a warning of a field, did no better than predicting no change, and those with a gap of over 6 eV were about 1.2 eV off. The work and the dipole are unchecked. About a fifth of the library was added after this comparison: most of its magnets, ordered alloys and semimetals, every crystal of over 24 atoms, and those with Pr, Nd or a noble gas.", "properties": {"valence offset": {"bar": "missed, with a mean error in a change of 0.92 eV, against a bar of 0.35 and 1.76 for predicting no change", "least_change_taken_as_resolved": "0.95 eV"}, "conduction offset": {"bar": "missed, with a mean error in a change of 0.70 eV, against a bar of 0.35 and 1.42 for predicting no change", "least_change_taken_as_resolved": "0.95 eV"}}}, "known_limit": "Our DFT code often warns that a k-mesh, which is shifted off Γ, lacks the crystal's symmetry. For 107 bulk crystals with that warning, the HSE06 gaps were within 0.1 eV of VASP's. Its effect on the slabs is untested.", "warnings": ["Only those faces of SiO₂ that have small cells were tried, so it may have one of lower energy.", "This form of SiO₂ is keatite, and not cristobalite.", "Nothing tests how far the two crystals would react in time, or whether this interface could be grown. Other faces, endings or oxygen contents can give very different values."], "caution": "Some of these results are doubtful; see the notes after them.", "substrate": {"formula": "SiO2", "space_group": "P4_32_12", "lattice_lengths_A": [7.518, 7.518, 8.595], "face": "(101)", "cells_in_the_ending": 1, "outer_planes_before_relaxing": "SiO₂, O₂ at 0.5 Å, Si₃O₃ at 0.9 Å, O₂ at 1.7 Å", "on_the_relaxed_bare_face": "each element's outermost atom lies at a depth of 0.0 Å for O and 0.9 Å for Si", "hse06_gap_eV": 7.59, "r2scan_rvv10_gap_without_spin_orbit_coupling_eV": 6.26, "spin_orbit_coupling_included": false, "bare_ionisation_energy_eV": 9.54, "bare_electron_affinity_eV": 1.95}, "film": {"formula": "MgSe", "space_group": "Fm-3m", "lattice_lengths_A": [5.451, 5.451, 5.451], "face": "(100)", "cells_in_the_ending": 1, "outer_planes_before_relaxing": "MgSe, MgSe at 2.7 Å", "on_the_relaxed_bare_face": "each element's outermost atom lies at a depth of 0.0 Å for Se and 0.3 Å for Mg", "note": "The lattice lengths are the unstrained crystal's, and the bare levels the strained film's.", "hse06_gap_eV": 2.54, "r2scan_rvv10_gap_without_spin_orbit_coupling_eV": 2.47, "spin_orbit_coupling_included": true, "bare_ionisation_energy_eV": 5.53, "bare_electron_affinity_eV": 2.99}, "fit": "6 cells of MgSe(100) on 1 of SiO₂(101), with [011] along [010], in 85.8 Å² and 228 atoms; the film is strained by −1.2% and −2.5% in the plane and +1.3% along its normal", "values": {"valence_offset_eV": 2.92, "conduction_offset_eV": -2.13, "work_of_separation_J_per_m2": 1.18, "shortest_distance_across_A": 1.85, "interface_dipole_eV": -1.09, "alignment": "straddling (type I), with the lower conduction edge in MgSe and the higher valence edge in MgSe"}, "standard_errors": {}, "definitions": {"valence_offset_eV": "The film's valence edge less the substrate's.", "conduction_offset_eV": "The film's conduction edge less the substrate's.", "work_of_separation_J_per_m2": "The energy to part the interface into two relaxed slabs, with the film still strained.", "shortest_distance_across_A": "The shortest distance between an atom of the substrate and one of the film.", "interface_dipole_eV": "How far joining raises the film's levels against the substrate's, from where a common vacuum level puts them."}, "search": ["the learned potential PET-MAD, with D3's dispersion, relaxed 32 placings, and has a work of separation of 1.49 J/m² for this one, against its own bare slabs", "SiO₂ ends, before relaxing and in one cell of its face, in SiO₂, O₂ at 0.5 Å, Si₃O₃ at 0.9 Å, O₂ at 1.7 Å", "MgSe ends, before relaxing and in one cell of its face, in MgSe, MgSe at 2.7 Å"], "other_endings": [], "bonding": "shortest distance across 1.85 Å (Mg–O, the film's atom first); contacts within 1.17 times their covalent radii and 0.7 Å of both atoms' shortest: Mg–O 3.5 per nm² at 1.85–2.25 Å, Se–Si 2.3 per nm² at 2.27–2.28 Å", "structure": {"cell_A": [[7.518, 0.0, 0.0], [0.0, 11.419, 0.0], [0.0, 0.0, 56.0]], "symbols": "Si O O O O O Si O Si O Si O O O O Si O Si Si O Si O O O O Si O Si O Si O O O O O Si Si O O O O O Si O Si O Si O O O O Si O Si Si O Si O O O O Si O Si O Si O O O O O Si Si O O O O O Si O Si O Si O O O O Si O Si Si O Si O O O O Si O Si O Si O O O O O Si Si O O O O O Si O Si O Si O O O O Si O Si Si O Si O O O O Si O Si O Si O O O O O Si Mg Se Mg Se Mg Se Mg Se Mg Se Mg Se Mg Se Mg Se Mg Se Mg Se Mg Se Mg Se Mg Se Mg Se Mg Se Mg Se Mg Se Mg Se Mg Se Mg Se Mg Se Mg Se Mg Se Mg Se Mg Se Mg Se Mg Se Mg Se Mg Se Mg Se Mg Se Mg Se Mg Se Mg Se Mg Se Mg Se Mg Se Mg Se Mg Se Mg Se Mg Se Mg Se", "substrate_atoms": 144, "positions_from_the_learned_potential_A": [[5.94, 5.52, 8.48], [4.08, 2.35, 8.52], [7.36, 4.93, 8.04], [4.8, 4.95, 7.5], [0.72, 2.55, 8.38], [2.49, 4.57, 8.49], [0.65, 1.1, 8.94], [6.12, 7.07, 8.79], [3.98, 3.88, 8.46], [2.8, 8.74, 8.48], [1.0, 4.13, 8.8], [1.96, 0.38, 9.34], [6.76, 0.43, 9.0], [6.47, 9.44, 9.96], [4.43, 11.13, 10.08], [6.85, 7.88, 10.04], [5.06, 4.58, 9.82], [2.39, 8.38, 9.94], [6.0, 10.95, 10.18], [0.72, 4.33, 10.34], [2.89, 11.15, 10.56], [0.91, 7.64, 10.12], [2.28, 9.73, 10.93], [3.45, 7.43, 10.8], [6.14, 7.19, 11.31], [4.95, 4.21, 11.51], [6.56, 0.23, 11.54], [0.46, 4.17, 11.91], [2.7, 0.74, 11.8], [4.6, 7.08, 11.85], [6.41, 3.81, 12.04], [4.38, 5.52, 12.24], [1.31, 2.9, 12.4], [3.93, 3.03, 11.86], [0.86, 5.54, 12.6], [2.74, 2.15, 12.56], [6.62, 11.34, 13.15], [4.64, 7.94, 13.18], [0.44, 10.48, 13.4], [5.31, 10.48, 13.51], [0.94, 7.96, 13.77], [2.87, 9.75, 13.96], [0.9, 6.37, 13.99], [6.64, 1.25, 14.04], [4.4, 9.27, 14.06], [2.82, 1.84, 14.13], [1.32, 9.45, 14.25], [2.21, 5.9, 14.8], [7.08, 6.01, 14.81], [6.49, 3.5, 15.32], [4.65, 5.35, 15.46], [6.88, 1.94, 15.47], [4.78, 8.91, 15.58], [2.44, 2.11, 15.67], [6.2, 5.03, 15.72], [1.02, 9.64, 15.82], [3.12, 5.19, 15.92], [0.89, 1.78, 15.93], [2.73, 3.64, 16.08], [3.32, 1.13, 16.58], [5.97, 1.24, 16.6], [5.08, 9.1, 17.15], [6.58, 5.3, 17.26], [0.64, 9.28, 17.34], [2.88, 5.88, 17.35], [4.66, 0.76, 17.4], [6.63, 8.8, 17.44], [4.7, 10.59, 17.62], [1.55, 8.07, 17.88], [4.2, 8.07, 18.0], [0.88, 10.61, 18.21], [2.86, 7.21, 18.25], [6.62, 4.87, 18.8], [4.64, 1.47, 18.84], [0.44, 4.01, 19.06], [5.31, 4.01, 19.17], [0.94, 1.49, 19.43], [2.87, 3.28, 19.62], [0.9, 11.32, 19.65], [6.64, 6.2, 19.7], [4.4, 2.8, 19.72], [2.82, 6.79, 19.79], [1.32, 2.98, 19.9], [2.21, 10.84, 20.45], [7.08, 10.95, 20.47], [6.49, 8.45, 20.97], [4.65, 10.3, 21.12], [6.88, 6.89, 21.13], [4.78, 2.44, 21.23], [2.44, 7.06, 21.33], [6.2, 9.98, 21.38], [1.02, 3.17, 21.48], [3.12, 10.14, 21.58], [0.89, 6.73, 21.59], [2.73, 8.59, 21.74], [3.32, 6.08, 22.24], [5.97, 6.19, 22.26], [5.08, 2.63, 22.81], [6.58, 10.24, 22.92], [0.64, 2.81, 22.99], [2.88, 10.83, 23.01], [4.66, 5.71, 23.06], [6.63, 2.34, 23.09], [4.7, 4.13, 23.28], [1.55, 1.6, 23.54], [4.2, 1.6, 23.65], [0.88, 4.14, 23.87], [2.86, 0.74, 23.9], [6.66, 9.85, 24.47], [4.7, 6.41, 24.52], [0.49, 9.04, 24.84], [5.37, 8.96, 24.83], [0.91, 6.48, 24.9], [2.92, 8.23, 25.13], [0.98, 4.92, 25.26], [6.66, 11.17, 25.37], [4.44, 7.77, 25.34], [2.79, 0.35, 25.45], [1.39, 7.89, 25.5], [2.45, 4.56, 25.84], [7.38, 4.57, 26.37], [6.44, 2.14, 26.25], [4.84, 4.13, 26.73], [6.87, 0.66, 26.68], [4.73, 7.52, 26.93], [2.44, 0.82, 26.94], [6.32, 3.55, 27.08], [1.32, 7.79, 27.11], [3.29, 3.91, 27.03], [0.87, 0.65, 27.23], [2.91, 2.35, 27.25], [3.27, 11.19, 27.83], [5.94, 0.11, 27.89], [5.2, 7.85, 28.42], [6.52, 3.33, 28.62], [0.81, 8.0, 28.63], [2.9, 4.75, 28.38], [4.64, 10.96, 28.64], [6.76, 7.53, 28.67], [4.84, 9.36, 28.89], [1.64, 6.82, 29.56], [4.37, 6.81, 29.42], [1.09, 9.42, 29.19], [3.0, 5.9, 29.47], [5.17, 2.98, 48.27], [7.05, 4.89, 48.5], [7.06, 4.89, 45.74], [5.18, 2.98, 45.62], [5.18, 2.99, 42.9], [7.06, 4.89, 42.9], [7.06, 4.89, 40.14], [5.18, 2.99, 40.14], [5.18, 2.99, 37.38], [7.06, 4.89, 37.38], [6.96, 4.86, 34.5], [5.15, 2.93, 34.57], [5.13, 6.85, 31.81], [6.93, 4.86, 31.75], [5.17, 10.6, 48.27], [7.05, 1.08, 48.5], [7.06, 1.08, 45.74], [5.18, 10.6, 45.62], [5.18, 10.6, 42.9], [7.06, 1.08, 42.9], [7.06, 1.08, 40.14], [5.18, 10.6, 40.14], [5.18, 10.6, 37.38], [7.06, 1.08, 37.38], [7.12, 1.09, 34.42], [5.19, 10.66, 34.58], [6.2, 2.62, 30.3], [0.24, 1.02, 31.64], [5.17, 6.79, 48.27], [7.05, 8.69, 48.5], [7.06, 8.7, 45.74], [5.18, 6.79, 45.62], [5.18, 6.79, 42.9], [7.06, 8.7, 42.9], [7.06, 8.7, 40.14], [5.18, 6.79, 40.14], [5.18, 6.79, 37.38], [7.06, 8.7, 37.38], [7.12, 8.7, 34.61], [5.14, 6.8, 34.59], [5.14, 10.34, 32.02], [7.0, 8.66, 31.96], [1.41, 2.98, 48.27], [3.3, 4.89, 48.5], [3.3, 4.89, 45.74], [1.42, 2.98, 45.62], [1.42, 2.99, 42.9], [3.3, 4.89, 42.9], [3.3, 4.89, 40.14], [1.42, 2.99, 40.14], [1.42, 2.99, 37.38], [3.3, 4.89, 37.38], [3.36, 4.9, 34.77], [1.49, 3.01, 34.6], [1.27, 6.78, 31.78], [3.26, 4.86, 31.48], [1.41, 10.6, 48.27], [3.3, 1.08, 48.5], [3.3, 1.08, 45.74], [1.42, 10.6, 45.62], [1.42, 10.6, 42.9], [3.3, 1.08, 42.9], [3.3, 1.08, 40.14], [1.42, 10.6, 40.14], [1.42, 10.6, 37.38], [3.3, 1.08, 37.38], [3.31, 1.07, 34.81], [1.44, 10.64, 34.71], [1.34, 3.23, 32.04], [4.22, 0.75, 30.53], [1.41, 6.79, 48.27], [3.3, 8.69, 48.5], [3.3, 8.7, 45.74], [1.42, 6.79, 45.62], [1.42, 6.79, 42.9], [3.3, 8.7, 42.9], [3.3, 8.7, 40.14], [1.42, 6.79, 40.14], [1.42, 6.79, 37.38], [3.3, 8.7, 37.38], [3.21, 8.7, 34.59], [1.39, 6.7, 34.59], [1.36, 10.25, 30.85], [3.18, 8.68, 31.96]], "relaxed_positions_A": [[5.94, 5.52, 8.48], [4.08, 2.35, 8.52], [7.36, 4.93, 8.04], [4.8, 4.95, 7.5], [0.72, 2.55, 8.38], [2.49, 4.57, 8.49], [0.65, 1.1, 8.94], [6.12, 7.07, 8.79], [3.98, 3.88, 8.46], [2.8, 8.74, 8.48], [1.0, 4.13, 8.8], [1.96, 0.38, 9.34], [6.76, 0.43, 9.0], [6.47, 9.44, 9.96], [4.43, 11.13, 10.08], [6.85, 7.88, 10.04], [5.06, 4.58, 9.82], [2.39, 8.38, 9.94], [6.0, 10.95, 10.18], [0.72, 4.33, 10.34], [2.89, 11.15, 10.56], [0.91, 7.64, 10.12], [2.28, 9.73, 10.93], [3.45, 7.43, 10.8], [6.14, 7.19, 11.31], [4.95, 4.21, 11.51], [6.56, 0.23, 11.54], [0.46, 4.17, 11.91], [2.7, 0.74, 11.8], [4.6, 7.08, 11.85], [6.41, 3.81, 12.04], [4.38, 5.52, 12.24], [1.31, 2.9, 12.4], [3.93, 3.03, 11.86], [0.86, 5.54, 12.6], [2.74, 2.15, 12.56], [6.62, 11.34, 13.15], [4.64, 7.94, 13.18], [0.44, 10.48, 13.4], [5.31, 10.48, 13.51], [0.94, 7.96, 13.77], [2.87, 9.75, 13.96], [0.9, 6.37, 13.99], [6.64, 1.25, 14.04], [4.4, 9.27, 14.06], [2.82, 1.84, 14.13], [1.32, 9.45, 14.25], [2.21, 5.9, 14.8], [7.08, 6.01, 14.81], [6.49, 3.5, 15.32], [4.65, 5.35, 15.46], [6.88, 1.94, 15.47], [4.78, 8.91, 15.58], [2.44, 2.11, 15.67], [6.2, 5.03, 15.72], [1.02, 9.64, 15.82], [3.12, 5.19, 15.92], [0.89, 1.78, 15.93], [2.73, 3.64, 16.08], [3.32, 1.13, 16.58], [5.97, 1.24, 16.6], [5.08, 9.1, 17.15], [6.58, 5.3, 17.26], [0.64, 9.28, 17.34], [2.88, 5.88, 17.35], [4.66, 0.76, 17.4], [6.63, 8.8, 17.44], [4.7, 10.59, 17.62], [1.55, 8.07, 17.88], [4.2, 8.07, 18.0], [0.88, 10.61, 18.21], [2.86, 7.21, 18.25], [6.62, 4.87, 18.8], [4.64, 1.47, 18.84], [0.44, 4.01, 19.06], [5.31, 4.01, 19.17], [0.94, 1.49, 19.43], [2.87, 3.28, 19.62], [0.9, 11.32, 19.65], [6.64, 6.2, 19.7], [4.4, 2.8, 19.72], [2.82, 6.79, 19.79], [1.32, 2.98, 19.9], [2.21, 10.84, 20.45], [7.08, 10.95, 20.47], [6.49, 8.45, 20.97], [4.65, 10.3, 21.12], [6.88, 6.89, 21.13], [4.78, 2.44, 21.23], [2.44, 7.06, 21.33], [6.2, 9.98, 21.38], [1.02, 3.17, 21.48], [3.12, 10.14, 21.58], [0.89, 6.73, 21.59], [2.73, 8.59, 21.74], [3.32, 6.08, 22.24], [5.97, 6.19, 22.26], [5.08, 2.63, 22.81], [6.58, 10.24, 22.92], [0.64, 2.81, 22.99], [2.88, 10.83, 23.01], [4.66, 5.71, 23.06], [6.63, 2.34, 23.09], [4.7, 4.13, 23.28], [1.55, 1.6, 23.54], [4.2, 1.6, 23.65], [0.88, 4.14, 23.87], [2.86, 0.74, 23.9], [6.67, 9.85, 24.48], [4.7, 6.42, 24.51], [0.49, 9.05, 24.85], [5.37, 8.97, 24.83], [0.92, 6.49, 24.88], [2.92, 8.23, 25.14], [0.99, 4.92, 25.26], [6.67, 11.19, 25.37], [4.44, 7.77, 25.35], [2.79, 0.35, 25.45], [1.39, 7.89, 25.5], [2.46, 4.56, 25.83], [7.38, 4.58, 26.36], [6.44, 2.16, 26.24], [4.84, 4.14, 26.74], [6.87, 0.67, 26.67], [4.74, 7.52, 26.92], [2.44, 0.83, 26.94], [6.33, 3.56, 27.07], [1.31, 7.76, 27.11], [3.29, 3.92, 27.03], [0.87, 0.66, 27.22], [2.91, 2.35, 27.25], [3.27, 11.19, 27.84], [5.93, 0.12, 27.88], [5.2, 7.85, 28.43], [6.53, 3.34, 28.61], [0.8, 7.98, 28.63], [2.88, 4.76, 28.37], [4.64, 10.97, 28.64], [6.75, 7.53, 28.68], [4.84, 9.37, 28.88], [1.63, 6.82, 29.57], [4.35, 6.82, 29.41], [1.1, 9.42, 29.17], [2.99, 5.89, 29.48], [5.17, 2.99, 48.31], [7.05, 4.89, 48.53], [7.06, 4.89, 45.77], [5.18, 2.98, 45.66], [5.18, 2.99, 42.94], [7.06, 4.89, 42.94], [7.06, 4.89, 40.18], [5.18, 2.99, 40.18], [5.18, 2.99, 37.42], [7.06, 4.89, 37.42], [6.96, 4.86, 34.51], [5.15, 2.94, 34.58], [5.12, 6.85, 31.84], [6.93, 4.86, 31.75], [5.17, 10.6, 48.31], [7.05, 1.08, 48.53], [7.06, 1.08, 45.77], [5.18, 10.6, 45.66], [5.18, 10.6, 42.94], [7.06, 1.08, 42.94], [7.06, 1.08, 40.18], [5.18, 10.6, 40.18], [5.18, 10.6, 37.42], [7.06, 1.08, 37.42], [7.12, 1.09, 34.43], [5.19, 10.66, 34.61], [6.22, 2.62, 30.29], [0.25, 1.02, 31.65], [5.17, 6.79, 48.31], [7.05, 8.69, 48.53], [7.06, 8.7, 45.77], [5.18, 6.79, 45.66], [5.18, 6.79, 42.94], [7.06, 8.7, 42.94], [7.06, 8.7, 40.18], [5.18, 6.79, 40.18], [5.18, 6.79, 37.42], [7.06, 8.7, 37.42], [7.12, 8.71, 34.61], [5.14, 6.8, 34.62], [5.17, 10.37, 32.04], [7.0, 8.65, 31.95], [1.41, 2.99, 48.31], [3.29, 4.89, 48.53], [3.3, 4.89, 45.77], [1.42, 2.98, 45.66], [1.42, 2.99, 42.94], [3.3, 4.89, 42.94], [3.3, 4.89, 40.18], [1.42, 2.99, 40.18], [1.42, 2.99, 37.42], [3.3, 4.89, 37.42], [3.36, 4.9, 34.81], [1.49, 3.02, 34.62], [1.27, 6.79, 31.79], [3.28, 4.85, 31.48], [1.41, 10.6, 48.31], [3.29, 1.08, 48.53], [3.3, 1.08, 45.77], [1.42, 10.6, 45.66], [1.42, 10.6, 42.94], [3.3, 1.08, 42.94], [3.3, 1.08, 40.18], [1.42, 10.6, 40.18], [1.42, 10.6, 37.42], [3.3, 1.08, 37.42], [3.3, 1.07, 34.85], [1.44, 10.64, 34.74], [1.34, 3.23, 32.06], [4.23, 0.76, 30.53], [1.41, 6.79, 48.31], [3.29, 8.69, 48.53], [3.3, 8.7, 45.77], [1.42, 6.79, 45.66], [1.42, 6.79, 42.94], [3.3, 8.7, 42.94], [3.3, 8.7, 40.18], [1.42, 6.79, 40.18], [1.42, 6.79, 37.42], [3.3, 8.7, 37.42], [3.21, 8.71, 34.59], [1.4, 6.7, 34.6], [1.36, 10.24, 30.84], [3.19, 8.69, 31.96]], "largest_force_eV_per_A": 0.05}, "notes_on_the_results": {"warnings": ["Alone, the slab of SiO₂ has states deep in its gap, as a face that isn't fully reconstructed does. Its bare levels, the dipole and the work may therefore be far from a real surface's, and so may the line-up where the crystals hardly bond.", "The joined cell has rearranged, moving an atom of Mg in MgSe by 2.0 Å, and another search could end elsewhere.", "The crystals have begun to react or mix, and the values include that. These atoms have lost at least half of their shortest bonds to their own crystal, and are bonded to the other: 1 Se of MgSe (from Mg to Si).", "Alone, the slab of SiO₂ has rearranged, moving an atom of O by 2.7 Å. Its bare levels are that slab's, and the work is measured against it.", "The method joins the film to the table's slab again only where under 0.5 J/m² of work is left, so this joined cell is the search's own, and may not be the lowest. A lower one would have a higher work, and could have another line-up and dipole.", "The comparison with measurements had each search's own bare slabs and joined cell, so it doesn't test a work that is found this way."]}, "run_times": ["structure search with the learned potential PET-MAD and D3 (228 atoms): 1,334 s on 16 vCPUs (AMD EPYC).", "r²SCAN+rVV10 potentials and edges of a bulk crystal in our DFT code, 2 runs (2 to 36 atoms): 5 to 17 s each on 16 vCPUs (AMD EPYC, Intel Xeon).", "HSE06 band edges of a bulk crystal in our DFT code (36 atoms): 9 s on 60 vCPUs (AMD EPYC).", "HSE06 band edges of a bulk crystal in our DFT code (2 atoms): 6 s on 16 vCPUs (AMD EPYC).", "r²SCAN+rVV10 relaxation of a slab in our DFT code, 3 runs (84 to 228 atoms): 117 to 352 s each on 16 vCPUs (AMD EPYC).", "r²SCAN+rVV10 single point of a slab in our DFT code, 3 runs (84 to 228 atoms): 69 to 253 s each on 16 vCPUs (AMD EPYC, Intel Xeon).", "r²SCAN+rVV10 single point of the table's slab in our DFT code (144 atoms): 281 s on 16 vCPUs (Intel Xeon).", "HSE06 band edges of SiO₂, at listed points and over the zone, in our DFT code (36 atoms): 16 s on 16 vCPUs (AMD EPYC).", "HSE06 band edges of MgSe, at listed points and over the zone, in our DFT code (2 atoms): 5 s on 16 vCPUs (AMD EPYC)."]}